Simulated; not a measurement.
{"formula": "BiTa3(PO4)6", "space_group": "R3", "property": "infrared spectrum", "method": {"name": "r²SCAN, from the harmonic vibrations at Γ and the Born charges", "program": "dft", "known_error": "In our tests of r²SCAN on 200 measured infrared and Raman lines of 41 crystals, half of the frequencies were within 1.6% and nine in ten within 7%, soft ones worst, but no intensity was compared with a measurement."}, "notes": ["By symmetry, the optical modes are 33A + 33E, seen in both Raman and infrared spectra.", "Only a few kinds of bond are examined in naming a mode's motion, so it may also stretch others.", "The lines are at their harmonic, transverse frequencies. Stability away from Γ wasn't calculated. Intensities are areas, averaged over directions and for a mole of the formula as it's written. A relative one has the largest as 100. Brackets give the direction of the field that is absorbed. Only the main shares of the kinetic energy are given.", "r²SCAN can greatly overstate the polar distortion of a salt of Pb or Bi, and the frequencies and the static permittivity may then be well off.", "The values leave out spin–orbit coupling.", "The remaining notes are on the crystal's structure and ground state.", "With spin–orbit coupling a gap in r²SCAN is usually too narrow, so it needn't be nearer the real one than the gap without."], "caution": "Some of these results are doubtful; see the notes after them.", "structure": {"cell": {"a": 8.741, "c": 22.483}, "sites": [["Bi", "3a", 0, 0, 0.0001], ["Ta", "3a", 0, 0, 0.2223], ["Ta", "3a", 0, 0, 0.5051], ["Ta", "3a", 0, 0, 0.7221], ["P", "9b", 0.0451, 0.6669, 0.7816], ["P", "9b", 0.0772, 0.3852, 0.2802], ["O", "9b", 0.0201, 0.1874, 0.2745], ["O", "9b", 0.0241, 0.82, 0.4611], ["O", "9b", 0.0597, 0.8491, 0.77], ["O", "9b", 0.0676, 0.834, 0.0629], ["O", "9b", 0.1586, 0.4093, 0.6146], ["O", "9b", 0.158, 0.6873, 0.8374], ["O", "9b", 0.1905, 0.4702, 0.2248], ["O", "9b", 0.1951, 0.4597, 0.3361]], "relaxed_in": "r²SCAN", "starting_structure": "a guess, made by putting other elements into another crystal's structure, and relaxing or resizing it with learned potentials"}, "values": {"infrared_active_lines": 66, "strongest_line_cm-1": 911, "its_intensity_km_per_mol": 8637, "total_intensity_km_per_mol": 47801, "highest_polar_longitudinal_frequency_cm-1": 1260, "lines": [{"frequency_cm-1": 68, "symmetry": "E (⊥ c)", "relative_intensity": 0, "raman_active": true, "kinetic_energy": "O 56%, Bi 24%, Ta 17%"}, {"frequency_cm-1": 79, "symmetry": "A (∥ c)", "relative_intensity": 0, "raman_active": true, "kinetic_energy": "Bi 58%, O 19%, Ta 18%"}, {"frequency_cm-1": 89, "symmetry": "E (⊥ c)", "relative_intensity": 0, "raman_active": true, "kinetic_energy": "O 64%, Bi 19%"}, {"frequency_cm-1": 89, "symmetry": "A (∥ c)", "relative_intensity": 0, "raman_active": true, "kinetic_energy": "O 79%"}, {"frequency_cm-1": 103, "symmetry": "E (⊥ c)", "relative_intensity": 0, "raman_active": true, "kinetic_energy": "O 59%, Bi 16%, Ta 16%"}, {"frequency_cm-1": 111, "symmetry": "A (∥ c)", "relative_intensity": 0, "raman_active": true, "kinetic_energy": "Ta 56%, O 28%"}, {"frequency_cm-1": 119, "symmetry": "E (⊥ c)", "relative_intensity": 0, "raman_active": true, "kinetic_energy": "O 44%, Ta 37%"}, {"frequency_cm-1": 131, "symmetry": "E (⊥ c)", "relative_intensity": 0, "raman_active": true, "kinetic_energy": "O 62%, Ta 24%"}, {"frequency_cm-1": 139, "symmetry": "A (∥ c)", "relative_intensity": 0, "raman_active": true, "kinetic_energy": "O 75%, Ta 16%"}, {"frequency_cm-1": 147, "symmetry": "E (⊥ c)", "relative_intensity": 0, "raman_active": true, "kinetic_energy": "O 61%, Ta 23%"}, {"frequency_cm-1": 155, "symmetry": "A (∥ c)", "relative_intensity": 1, "raman_active": true, "kinetic_energy": "O 76%", "motion": "turns PO₄ groups"}, {"frequency_cm-1": 162, "symmetry": "A (∥ c)", "relative_intensity": 1, "raman_active": true, "kinetic_energy": "O 57%, Ta 24%, P 19%"}, {"frequency_cm-1": 176, "symmetry": "E (⊥ c)", "relative_intensity": 2, "raman_active": true, "kinetic_energy": "O 74%, Ta 18%"}, {"frequency_cm-1": 186, "symmetry": "A (∥ c)", "relative_intensity": 1, "raman_active": true, "kinetic_energy": "O 79%"}, {"frequency_cm-1": 203, "symmetry": "E (⊥ c)", "relative_intensity": 0, "raman_active": true, "kinetic_energy": "O 60%, Ta 31%"}, {"frequency_cm-1": 204, "symmetry": "A (∥ c)", "relative_intensity": 1, "raman_active": true, "kinetic_energy": "O 90%", "motion": "turns PO₄ groups"}, {"frequency_cm-1": 208, "symmetry": "E (⊥ c)", "relative_intensity": 6, "raman_active": true, "kinetic_energy": "O 74%"}, {"frequency_cm-1": 209, "symmetry": "A (∥ c)", "relative_intensity": 0, "raman_active": true, "kinetic_energy": "O 48%, Ta 47%"}, {"frequency_cm-1": 227, "symmetry": "A (∥ c)", "relative_intensity": 3, "raman_active": true, "kinetic_energy": "O 83%"}, {"frequency_cm-1": 238, "symmetry": "E (⊥ c)", "relative_intensity": 31, "raman_active": true, "kinetic_energy": "O 65%, Ta 23%"}, {"frequency_cm-1": 259, "symmetry": "A (∥ c)", "relative_intensity": 16, "raman_active": true, "kinetic_energy": "O 69%, Ta 26%"}, {"frequency_cm-1": 263, "symmetry": "E (⊥ c)", "relative_intensity": 5, "raman_active": true, "kinetic_energy": "O 74%, P 16%", "motion": "shifts PO₄ groups"}, {"frequency_cm-1": 278, "symmetry": "A (∥ c)", "relative_intensity": 2, "raman_active": true, "kinetic_energy": "O 83%"}, {"frequency_cm-1": 296, "symmetry": "E (⊥ c)", "relative_intensity": 2, "raman_active": true, "kinetic_energy": "O 91%", "motion": "turns PO₄ groups"}, {"frequency_cm-1": 306, "symmetry": "E (⊥ c)", "relative_intensity": 7, "raman_active": true, "kinetic_energy": "O 82%"}, {"frequency_cm-1": 308, "symmetry": "A (∥ c)", "relative_intensity": 0, "raman_active": true, "kinetic_energy": "O 76%", "motion": "shifts PO₄ groups"}, {"frequency_cm-1": 318, "symmetry": "E (⊥ c)", "relative_intensity": 20, "raman_active": true, "kinetic_energy": "O 86%"}, {"frequency_cm-1": 337, "symmetry": "A (∥ c)", "relative_intensity": 13, "raman_active": true, "kinetic_energy": "O 92%", "motion": "turns PO₄ groups"}, {"frequency_cm-1": 346, "symmetry": "E (⊥ c)", "relative_intensity": 2, "raman_active": true, "kinetic_energy": "O 88%"}, {"frequency_cm-1": 366, "symmetry": "A (∥ c)", "relative_intensity": 0, "raman_active": true, "kinetic_energy": "O 86%"}, {"frequency_cm-1": 382, "symmetry": "E (⊥ c)", "relative_intensity": 4, "raman_active": true, "kinetic_energy": "O 96%", "motion": "bends PO₄ groups"}, {"frequency_cm-1": 399, "symmetry": "E (⊥ c)", "relative_intensity": 0, "raman_active": true, "kinetic_energy": "O 97%", "motion": "bends PO₄ groups"}, {"frequency_cm-1": 416, "symmetry": "E (⊥ c)", "relative_intensity": 2, "raman_active": true, "kinetic_energy": "O 96%", "motion": "bends PO₄ groups"}, {"frequency_cm-1": 421, "symmetry": "A (∥ c)", "relative_intensity": 0, "raman_active": true, "kinetic_energy": "O 96%", "motion": "bends PO₄ groups"}, {"frequency_cm-1": 426, "symmetry": "A (∥ c)", "relative_intensity": 0, "raman_active": true, "kinetic_energy": "O 97%", "motion": "bends PO₄ groups"}, {"frequency_cm-1": 433, "symmetry": "A (∥ c)", "relative_intensity": 0, "raman_active": true, "kinetic_energy": "O 95%", "motion": "bends PO₄ groups"}, {"frequency_cm-1": 434, "symmetry": "E (⊥ c)", "relative_intensity": 0, "raman_active": true, "kinetic_energy": "O 95%", "motion": "bends PO₄ groups"}, {"frequency_cm-1": 459, "symmetry": "A (∥ c)", "relative_intensity": 0, "raman_active": true, "kinetic_energy": "O 89%", "motion": "bends PO₄ groups"}, {"frequency_cm-1": 542, "symmetry": "E (⊥ c)", "relative_intensity": 3, "raman_active": true, "kinetic_energy": "O 60%, P 38%", "motion": "bends PO₄ groups"}, {"frequency_cm-1": 550, "symmetry": "A (∥ c)", "relative_intensity": 0, "raman_active": true, "kinetic_energy": "O 60%, P 37%", "motion": "bends PO₄ groups"}, {"frequency_cm-1": 560, "symmetry": "A (∥ c)", "relative_intensity": 0, "raman_active": true, "kinetic_energy": "O 67%, P 32%", "motion": "bends PO₄ groups"}, {"frequency_cm-1": 563, "symmetry": "E (⊥ c)", "relative_intensity": 2, "raman_active": true, "kinetic_energy": "O 55%, P 43%", "motion": "bends PO₄ groups"}, {"frequency_cm-1": 577, "symmetry": "E (⊥ c)", "relative_intensity": 4, "raman_active": true, "kinetic_energy": "O 64%, P 34%", "motion": "bends PO₄ groups"}, {"frequency_cm-1": 588, "symmetry": "E (⊥ c)", "relative_intensity": 0, "raman_active": true, "kinetic_energy": "O 61%, P 35%", "motion": "bends PO₄ groups"}, {"frequency_cm-1": 590, "symmetry": "A (∥ c)", "relative_intensity": 0, "raman_active": true, "kinetic_energy": "O 62%, P 36%", "motion": "bends PO₄ groups"}, {"frequency_cm-1": 597, "symmetry": "A (∥ c)", "relative_intensity": 0, "raman_active": true, "kinetic_energy": "O 55%, P 42%", "motion": "bends PO₄ groups"}, {"frequency_cm-1": 625, "symmetry": "E (⊥ c)", "relative_intensity": 0, "raman_active": true, "kinetic_energy": "O 60%, P 38%", "motion": "bends PO₄ groups"}, {"frequency_cm-1": 630, "symmetry": "A (∥ c)", "relative_intensity": 6, "raman_active": true, "kinetic_energy": "O 58%, P 42%", "motion": "bends PO₄ groups"}, {"frequency_cm-1": 643, "symmetry": "E (⊥ c)", "relative_intensity": 0, "raman_active": true, "kinetic_energy": "O 61%, P 34%", "motion": "bends PO₄ groups"}, {"frequency_cm-1": 654, "symmetry": "A (∥ c)", "relative_intensity": 2, "raman_active": true, "kinetic_energy": "O 62%, P 33%", "motion": "bends PO₄ groups"}, {"frequency_cm-1": 911, "symmetry": "E (⊥ c)", "relative_intensity": 100, "raman_active": true, "kinetic_energy": "O 65%, P 34%", "motion": "stretches P–O antisymmetrically"}, {"frequency_cm-1": 925, "symmetry": "A (∥ c)", "relative_intensity": 83, "raman_active": true, "kinetic_energy": "O 65%, P 35%", "motion": "stretches P–O antisymmetrically"}, {"frequency_cm-1": 935, "symmetry": "E (⊥ c)", "relative_intensity": 95, "raman_active": true, "kinetic_energy": "O 67%, P 33%", "motion": "stretches P–O antisymmetrically"}, {"frequency_cm-1": 949, "symmetry": "A (∥ c)", "relative_intensity": 0, "raman_active": true, "kinetic_energy": "O 64%, P 36%", "motion": "stretches P–O antisymmetrically"}, {"frequency_cm-1": 956, "symmetry": "E (⊥ c)", "relative_intensity": 12, "raman_active": true, "kinetic_energy": "O 69%, P 31%", "motion": "stretches P–O antisymmetrically"}, {"frequency_cm-1": 976, "symmetry": "E (⊥ c)", "relative_intensity": 7, "raman_active": true, "kinetic_energy": "O 73%, P 27%", "motion": "stretches P–O antisymmetrically"}, {"frequency_cm-1": 1033, "symmetry": "E (⊥ c)", "relative_intensity": 7, "raman_active": true, "kinetic_energy": "O 93%", "motion": "stretches P–O"}, {"frequency_cm-1": 1040, "symmetry": "A (∥ c)", "relative_intensity": 12, "raman_active": true, "kinetic_energy": "O 93%", "motion": "stretches P–O"}, {"frequency_cm-1": 1080, "symmetry": "E (⊥ c)", "relative_intensity": 6, "raman_active": true, "kinetic_energy": "O 94%", "motion": "stretches P–O"}, {"frequency_cm-1": 1101, "symmetry": "A (∥ c)", "relative_intensity": 1, "raman_active": true, "kinetic_energy": "O 98%", "motion": "stretches P–O symmetrically"}, {"frequency_cm-1": 1132, "symmetry": "E (⊥ c)", "relative_intensity": 44, "raman_active": true, "kinetic_energy": "O 61%, P 39%", "motion": "stretches P–O antisymmetrically"}, {"frequency_cm-1": 1132, "symmetry": "A (∥ c)", "relative_intensity": 20, "raman_active": true, "kinetic_energy": "O 62%, P 38%", "motion": "stretches P–O antisymmetrically"}, {"frequency_cm-1": 1157, "symmetry": "E (⊥ c)", "relative_intensity": 12, "raman_active": true, "kinetic_energy": "O 63%, P 37%", "motion": "stretches P–O antisymmetrically"}, {"frequency_cm-1": 1199, "symmetry": "A (∥ c)", "relative_intensity": 2, "raman_active": true, "kinetic_energy": "O 70%, P 30%", "motion": "stretches P–O antisymmetrically"}, {"frequency_cm-1": 1213, "symmetry": "A (∥ c)", "relative_intensity": 8, "raman_active": true, "kinetic_energy": "O 73%, P 27%", "motion": "stretches P–O antisymmetrically"}, {"frequency_cm-1": 1259, "symmetry": "A (∥ c)", "relative_intensity": 0, "raman_active": true, "kinetic_energy": "O 64%, P 36%", "motion": "stretches P–O antisymmetrically"}]}, "ground_state": {"method": "r²SCAN", "program": "dft", "energy_above_hull_meV_per_atom": 0, "magnetic_order": "none"}, "notes_on_the_results": {"notes": ["The second strongest line, at 935 cm⁻¹, is 95% as strong as the strongest, so a small error could make them change places.", "The Born charges, as means over directions and each element's atoms, are 4.77 for Bi, 6.83 for Ta, 4.59 for P and −2.20 for O. A line's dipole needn't follow from the mean Born charges, since their principal values run from 3.44 to 5.63 for P and from −5.08 to −0.92 for O.", "The remaining notes are on the crystal's structure and ground state.", "Without spin–orbit coupling, a wide gap in r²SCAN of an oxide of Bi is typically within about 10% of the measured edge of absorption."]}, "run_times": {"this_property": ["r²SCAN DFPT Γ-point phonons, permittivity and Born charges with their ground state (34 atoms, 25 k-points, further k-points of its own for the field's response): 4.2 min on 16 vCPUs (Intel Xeon)."]}}